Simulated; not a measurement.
{"formula": "BaCaSc2F10", "space_group": "I4/mmm", "property": "effective masses", "method": {"name": "r²SCAN without spin–orbit coupling or phonons, as the bare bands' conductivity masses, averaged over each edge's carriers at 300 K", "program": "The DFT code and BoltzTraP2 26.3.1"}, "notes": ["A carrier's mass is the harmonic mean over directions.", "The distance to the next band is the least at one k-point, among the states within 0.1 eV of the edge.", "A density-of-states mass gives the effective density of states at 300 K, and can lie under the conductivity mass where a band isn't parabolic.", "Values are capped at 50 mₑ. A heavier mass is only rough, and the interpolation's noise can make it far too light.", "Coordinates of k are in the reciprocal axes of the conventional cell.", "The remaining notes are on the crystal's structure and ground state.", "The gap of a halide in r²SCAN is typically 25 to 35% too narrow, by our tests."], "caution": "Some of these results are doubtful; see the notes after them.", "structure": {"cell": {"a": 7.8, "c": 11.408}, "sites": [["Ba", "4d", 0, 0.5, 0.25], ["Ca", "4e", 0, 0, 0.2576], ["Sc", "8h", 0.2615, 0.2615, 0], ["F", "8i", 0.3285, 0, 0], ["F", "16m", 0.1786, 0.1786, 0.1588], ["F", "16n", 0, 0.2319, 0.3943]], "relaxed_in": "r²SCAN", "starting_structure": "a guess, made by putting other elements into another crystal's structure, and relaxing or resizing it with learned potentials"}, "values": {"electron_mass_mₑ": "over 50", "electron_masses_by_direction_mₑ": {"in the ab plane": 47, "along c": "over 50"}, "electron_density_of_states_mass_mₑ": 26, "effective_density_of_conduction_states_at_300_K_per_cm3": 3.3e+21, "conduction_bottom_at": "zone-boundary point k = (0.5, 0.5, 0)", "distance_to_the_next_conduction_band_eV": 0.0, "hole_mass_mₑ": 27, "hole_masses_by_direction_mₑ": {"in the ab plane": 25, "along c": 30}, "hole_density_of_states_mass_mₑ": 27, "effective_density_of_valence_states_at_300_K_per_cm3": 3.6e+21, "valence_top_at": "Γ", "distance_to_the_next_valence_band_eV": 0.0}, "ground_state": {"method": "r²SCAN", "program": "dft", "energy_above_hull_meV_per_atom": 2, "magnetic_order": "none"}, "notes_on_the_results": {"notes": ["Electrons, whose edge lies at the zone-boundary point k = (0.5, 0.5, 0): 47.1 mₑ in the ab plane and 520 along c, with a harmonic mean of 68. Their density-of-states mass, with all bands and valleys, is 25.8 mₑ. At the edge's own wavevector, the next band lies 0.10 eV higher. Among the states within 0.1 eV of the edge, that vertical distance falls to zero.", "Two bands meet at the valence top, to within 5 meV."], "on_the_method": {"known_error": "We have no test on bands as narrow as its electrons' and holes', whose masses depend strongly on the functional, and whose real carriers often hop as small polarons."}}, "run_times": {"this_property": ["r²SCAN single point with band energies, 4 runs (28 atoms, 3×3×3 k-mesh): from 7 s (bands at 22 k-points) to 34 s (bands at 320 k-points) on 16 vCPUs (AMD EPYC), summing to 94 s.", "r²SCAN single point with band energies, 2 runs (28 atoms, 3×3×3 k-mesh): 8 s (bands at 1 k-point) and 16 s (bands at 9 k-points) on 4 vCPUs (AMD EPYC).", "BoltzTraP2, band interpolation and Boltzmann transport (28 atoms, 15 bands, 102 irreducible k-points): 8 s on 4 vCPUs (AMD EPYC).", "Together these used 27 vCPU-minutes."]}}